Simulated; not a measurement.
{"formula": "LuCuZrS4", "space_group": "Imma", "property": "orbital make-up of the electronic states", "method": {"name": "r²SCAN, with Löwdin's projections of the states", "program": "our DFT code", "known_error": "In our tests on 61 crystals, our DFT code and VASP agreed within 0.05 eV on a centre and 1 point on a share nine times in ten, but another choice of orbitals often changes a share by 10 to 60% of itself, and typically moves a centre by 0.1 eV, or by 0.3 for an early metal's d and 0.7 for a metal's p."}, "notes": ["Our DFT code projects the states on free atoms' orbitals, made orthogonal by Löwdin's method, and our own script averages over energy, so counts and shares are approximate.", "A shell's centre is the mean energy of the middle 80% of its filled states, over all its element's atoms, and its marks are the means around their 10% and 90% points. Its count includes its share of the bonds, so a formally empty shell has one too.", "The shares of the highest filled and the lowest empty state are means over any states that are degenerate with them. Those within 0.3 eV can differ, since a flatter band nearby can outweigh that state.", "The rest of the states lies in shells that aren't named, such as most elements' outer s, or in no orbital, as between the atoms. Most metals' empty p shells aren't projected on, so their neighbours' counts and shares take in part of that weight.", "The d shell of Lu is wide enough to take in part of the neighbours' states, so its weight in the filled states can be too high.", "r²SCAN puts Lu's filled 4f levels too high, so their centre is too shallow.", "These states are calculated without spin–orbit coupling, which would split Lu 4f.", "The remaining notes are on the crystal's structure and ground state.", "r²SCAN puts Cu's and Ag's filled d levels too high, so such a compound's gap is typically 0.6 to 1.1 eV too narrow, and can close."], "values": {"filled_shells": {"Lu 5d": {"electrons_per_atom": 1.9, "centre_eV": null, "lower_mark_eV": null, "upper_mark_eV": -1.3}, "Lu 4f": {"electrons_per_atom": 14.0, "centre_eV": -4.44, "lower_mark_eV": -4.5, "upper_mark_eV": -4.3}, "Cu 3d": {"electrons_per_atom": 9.7, "centre_eV": -1.51, "lower_mark_eV": -3.5, "upper_mark_eV": -0.7}, "Zr 4d": {"electrons_per_atom": 2.6, "centre_eV": null, "lower_mark_eV": null, "upper_mark_eV": -1.2}, "S 3p": {"electrons_per_atom": 4.7, "centre_eV": -3.27, "lower_mark_eV": -4.9, "upper_mark_eV": -1.3}}, "shares_within_0.3_eV_of_the_valence_band_top_percent": {"S 3p": 50, "Cu 3d": 42, "Zr 4d": 3, "Lu 5d": 1, "Lu 4f": 1, "the rest": 3}, "shares_within_0.3_eV_of_the_conduction_band_bottom_percent": {"Zr 4d": 49, "S 3p": 15, "Lu 5d": 11, "Cu 3d": 7, "the rest": 18}, "shares_of_the_highest_filled_state_percent": {"S 3p": 57, "Cu 3d": 40, "Lu 4f": 1, "the rest": 3}, "shares_of_the_lowest_empty_state_percent": {"Zr 4d": 54, "Lu 5d": 14, "S 3p": 7, "Cu 3d": 2, "the rest": 23}}, "structure": {"cell": {"a": 7.436, "b": 7.505, "c": 10.585}, "sites": [["Lu", "4a", 0, 0, 0], ["Cu", "4e", 0, 0.25, 0.6223], ["Zr", "4c", 0.25, 0.25, 0.25], ["S", "8h", 0, 0.0088, 0.2523], ["S", "8i", 0.2495, 0.25, 0.4919]], "relaxed_in": "r²SCAN", "starting_structure": "a guess, made by putting other elements into another crystal's structure, and relaxing or resizing it with learned potentials"}, "ground_state": {"method": "r²SCAN", "program": "our DFT code", "energy_above_hull_meV_per_atom": 0, "magnetic_order": "none"}, "notes_on_the_results": {"notes": ["Part of Lu 5d lies far down, among the s bands, which pull its lower mark down to −12.9 eV, and can pull its centre too, which comes out at −4.71 eV, so neither is given as a value.", "Part of Zr 4d lies far down, among the s bands, which pull its lower mark down to −10.3 eV, and can pull its centre too, which comes out at −3.87 eV, so neither is given as a value.", "Energies are from the valence-band top, and states are counted down to −12 eV, or −17 for Lu 5d, Zr 4d and S 3p. A shell may have gaps between its marks, so its centre is a mean and needn't be a level. Weight in a distant band can pull a mark far out, and the centre too."]}, "run_times": {"this_property": ["Our DFT code, r²SCAN single point with density of states (14 atoms, 7×7×7 k-mesh, 11×11×11 k-mesh for the density of states): 75 s on 16 vCPUs (Intel Xeon)."]}}